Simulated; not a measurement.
{"material": "amorphous Al₅₀Si₂₉Ta₂₁ oxide", "family": "silicate, aluminate and oxynitride glasses", "design": {"Al": 50, "Mg": 0, "Sr": 0, "La": 0, "Y": 0, "Sc": 0, "Ta": 21, "Ti": 0, "nitrogen": 0}, "nominal_atomic_percent": {"Al": 17.51, "Si": 10.16, "Ta": 7.36, "O": 64.97}, "method": "One small cell of this glass, which a learned potential quenched from the melt. r²SCAN in the DFT code relaxed the atoms without spin, in a cell whose volume the potential had set, and HSE06 was run on the result. A gap lies between a cell's highest filled and lowest empty levels at Γ, so tail and defect states count. The formation energy is from the elements' crystals and O₂ and N₂ molecules, with no correction. The quench is many orders of magnitude faster than any real melt's, and the glass has no hydrogen or pores, so a deposited film may be denser or lighter. This composition may crystallise or unmix when it is really melted.", "check_against_measurements": "None of these values has been checked against measurements.", "atoms_in_the_cell": {"Al": 14, "O": 52, "Si": 8, "Ta": 6}, "shows_crystalline_order": false, "formation_energy_ev_per_atom": -3.003, "r2scan_gap_ev": 3.674, "hse06_gap_ev": 4.873, "relaxation": {"converged": true, "steps": 9, "energy_change_ev": -0.24, "largest_force_left_ev_per_angstrom": 0.029}, "structure_from_the_learned_potential": {"cubic_cell_side_angstrom": 10.347, "positions_angstrom": {"Al": [[10.076, 1.166, 5.237], [7.726, 0.184, 6.641], [0.84, 7.535, 0.433], [4.885, 9.382, 5.242], [8.082, 1.924, 2.974], [9.376, 5.547, 4.732], [1.138, 5.199, 2.697], [5.499, 8.586, 7.838], [9.067, 7.119, 2.095], [4.565, 5.729, 9.267], [7.784, 5.173, 9.306], [1.98, 4.578, 5.593], [2.026, 9.758, 4.059], [4.02, 1.071, 8.773]], "O": [[2.286, 0.142, 2.503], [3.252, 0.618, 0.041], [9.074, 5.742, 8.238], [1.242, 6.647, 9.337], [5.26, 2.252, 8.539], [0.76, 4.906, 6.984], [5.956, 3.382, 6.114], [7.031, 0.563, 3.086], [8.141, 5.053, 0.697], [1.767, 7.716, 6.757], [8.605, 8.472, 3.331], [9.142, 9.89, 5.635], [9.898, 3.309, 9.275], [0.601, 3.871, 1.697], [6.999, 8.095, 8.65], [4.331, 7.464, 9.05], [9.485, 7.152, 5.613], [6.234, 5.85, 9.933], [3.659, 4.963, 0.159], [0.686, 4.94, 4.403], [7.24, 3.232, 3.747], [8.309, 2.275, 1.267], [1.476, 0.662, 5.249], [3.094, 5.884, 5.542], [8.241, 0.231, 8.318], [3.988, 0.578, 5.185], [4.758, 9.815, 8.866], [0.65, 1.073, 0.531], [4.485, 8.003, 6.502], [0.62, 8.773, 4.083], [8.478, 4.356, 5.778], [4.918, 4.811, 7.896], [2.636, 2.995, 5.588], [7.72, 9.799, 0.709], [7.91, 1.767, 5.906], [3.172, 8.533, 4.613], [9.479, 7.956, 0.461], [7.232, 7.292, 1.64], [5.469, 5.357, 2.044], [8.778, 5.794, 3.185], [9.66, 1.653, 3.646], [3.695, 7.25, 1.284], [0.578, 6.689, 1.936], [5.227, 9.346, 1.24], [2.834, 1.171, 7.528], [2.861, 5.155, 2.72], [5.758, 8.699, 3.891], [1.885, 8.998, 0.381], [9.863, 8.476, 8.285], [6.223, 9.678, 6.49], [10.264, 2.295, 6.618], [7.427, 3.794, 8.244]], "Si": [[7.32, 3.174, 5.315], [2.817, 1.442, 5.939], [3.881, 5.634, 1.611], [3.09, 7.434, 5.838], [5.822, 3.509, 7.732], [9.532, 8.56, 4.7], [1.951, 0.252, 0.962], [6.757, 5.813, 1.192]], "Ta": [[3.934, 8.763, 0.088], [0.341, 6.911, 7.74], [9.592, 3.771, 7.451], [9.988, 2.684, 0.713], [6.784, 9.224, 2.432], [8.35, 9.078, 9.454]]}}, "structure_relaxed_by_dft": {"cubic_cell_side_angstrom": 10.347, "positions_angstrom": {"Al": [[10.01, 1.169, 5.243], [7.704, 0.172, 6.629], [0.839, 7.552, 0.442], [4.842, 9.375, 5.267], [8.112, 1.943, 2.955], [9.373, 5.542, 4.704], [1.154, 5.185, 2.666], [5.464, 8.576, 7.868], [9.057, 7.096, 2.055], [4.594, 5.718, 9.265], [7.81, 5.193, 9.303], [1.976, 4.561, 5.557], [2.033, 9.779, 4.113], [4.017, 1.091, 8.821]], "O": [[2.293, 0.172, 2.558], [3.267, 0.647, 0.099], [9.08, 5.772, 8.232], [1.23, 6.689, 9.32], [5.263, 2.257, 8.531], [0.729, 4.919, 6.939], [5.978, 3.344, 6.117], [7.1, 0.544, 3.101], [8.198, 5.096, 0.69], [1.769, 7.678, 6.749], [8.6, 8.476, 3.305], [9.105, 9.863, 5.609], [9.945, 3.338, 9.255], [0.6, 3.846, 1.68], [6.994, 8.129, 8.689], [4.387, 7.465, 9.071], [9.486, 7.144, 5.579], [6.256, 5.816, 9.929], [3.685, 4.911, 0.13], [0.691, 4.944, 4.363], [7.223, 3.222, 3.726], [8.375, 2.314, 1.256], [1.411, 0.643, 5.316], [3.114, 5.851, 5.533], [8.226, 0.267, 8.302], [3.895, 0.538, 5.231], [4.706, 9.809, 8.888], [0.643, 1.038, 0.576], [4.469, 7.984, 6.508], [0.621, 8.783, 4.075], [8.51, 4.307, 5.753], [4.936, 4.826, 7.869], [2.61, 2.978, 5.617], [7.676, 9.843, 0.692], [7.931, 1.724, 5.838], [3.169, 8.501, 4.606], [9.491, 8.018, 0.445], [7.227, 7.298, 1.614], [5.491, 5.336, 2.025], [8.752, 5.799, 3.173], [9.676, 1.691, 3.649], [3.696, 7.204, 1.23], [0.561, 6.665, 1.914], [5.218, 9.335, 1.297], [2.815, 1.203, 7.59], [2.878, 5.129, 2.686], [5.765, 8.748, 3.917], [1.914, 9.004, 0.442], [9.846, 8.509, 8.255], [6.18, 9.69, 6.524], [10.222, 2.31, 6.638], [7.443, 3.806, 8.242]], "Si": [[7.328, 3.142, 5.289], [2.75, 1.425, 5.997], [3.91, 5.587, 1.579], [3.087, 7.402, 5.824], [5.832, 3.513, 7.725], [9.533, 8.55, 4.677], [1.98, 0.255, 1.018], [6.781, 5.803, 1.182]], "Ta": [[3.959, 8.768, 0.132], [0.308, 6.97, 7.742], [9.595, 3.802, 7.443], [10.037, 2.675, 0.667], [6.814, 9.212, 2.473], [8.318, 9.145, 9.464]]}}, "run_times": ["a learned potential's quench at 7 K/ps in LAMMPS, 4 melts to a run, 4 runs (400 to 403 atoms): 3,560 to 3,664 s each on 4 vCPUs (AMD EPYC).", "a learned potential's quench of 6 small cells in LAMMPS (80 atoms): 194 s on 4 vCPUs (AMD EPYC).", "r²SCAN relaxation, 6 runs (80 atoms): 19 to 188 s each on 16 vCPUs (AMD EPYC, Intel Xeon).", "r²SCAN single point, 6 runs (80 atoms): 8 to 23 s each on 16 vCPUs (Intel Xeon).", "HSE06 single point, 6 runs (80 atoms): 17 to 35 s each on 16 vCPUs (AMD EPYC, Intel Xeon)."]}